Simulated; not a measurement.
{"series": "Thermal ALD on Al₃Ti(110) with AlH3(N(CH3)3)", "what_changes": "the metal's precursor", "about": "These values are gathered from the members' own records, and the series may have further members that aren't given here. A pair of members is compared in the methods that have both. The methods disagree on it if two put it in opposite orders, each by more than any stated margin, and it's otherwise too close to tell if one is within that margin. Signs are counted likewise. A percentage is null where the mean size is within the margin. Agreement between methods doesn't show that they're right.", "quantities": [{"quantity": "the lowest temperature at which the precursor by itself goes on depositing its metal, or a carbide, nitride, oxide or phosphide of it, in K", "methods_and_checks": ["Our own mean-field simulations of thermal ALD on one face of the film, every 25 °C from 50 to 650 °C, with rate constants from plane-wave DFT: rev-vdW-DF2's structures and vibrations, and each functional's single points. Doses are 10 Pa of the precursor for 2 s and 100 Pa of each co-reactant for 10 s. optB88-vdW is close kin to rev-vdW-DF2, and RPBE has no dispersion, which can give a molecule a false barrier to landing. The model has only the film's own surface and buries free carbon only where a quantity says so, so it can miss the decomposition that ends a real window. It assumes that by-products never return, so that an uphill cycle can run, that a dose of Si or B limits itself, and that just one layer of a compound film can react in a cycle, and mixes freely. It also assumes that H and a co-reactant's own species don't crowd the precursor's, though in DFT's layers they do. Many windows rest on that, so a note gives rev-vdW-DF2's value with shared crowding where it differs. Each cycle has its own list of steps, whose choice can change a carbon-bearing precursor's growth hundreds of times, and decide whether there is any. A full layer can jam, since a step's products need their whole size in it, which can give a false lack of growth. Growth can be very sensitive to those sizes: making one residue 7% smaller cut one cycle's a hundredfold, and giving fragments that differ only in H their own sizes, in place of one, moved some onsets by over 200 K, in several functionals alike. Growth counts as the film's where it's near its composition, the precursor doesn't go on depositing with its residues, and no one foreign solid stays favoured, with over one atom a nm² of its foreign elements on the face, through all the doses (in unlimited growth, the precursor's) of the last cycle, or of most of the last ones where they swing. One usually is after some dose, so a real film may be impure. Growth doesn't count as self-limited where a longer dose of the precursor, or of a co-reactant with Al or Zn, was found to raise the deposit steeply, to several layers. All four functionals put every checked deposition from a halide, a carbonyl or RuO4 too far uphill, by about half of its enthalpy's mean size, so a lack of growth, or etching, may be false even where they agree. This model missed our pass mark against published processes (70% of each outcome right, and temperatures within 50 K, better than guessing their median and 75% in order). So did an earlier version, whose cases guided its changes. It ran at its own doses, on flat faces, and is fitted to no case, but wasn't built blind to any. Growth counted, self-limited or not, at any temperature that the paper tried, unless one foreign solid stayed favoured. The figures are rev-vdW-DF2's. Its new cases are too few for a pass. Of 6 processes that grew the metal, it grew it in 3, but all of those are just old cases with one more dose. In 6 that grew an oxide or a nitride, it grew no metal, but nothing else either. For 7 precursors, its temperatures of decomposition were a mean 219 K from the published ones (42% of the absolute temperature; +162 K with its sign), or 120 K (23%; +40 K) if their carbon can become graphite, against 85 K for guessing their median. Many of the published ones are only upper bounds, and one is disputed. On the old cases, which are no test of the changes, it grew the metal in 19 of the 24 that did (RPBE in 4, and rev-vdW-DF2 in 2 if every adsorbate crowds every other), and wrongly in 3 of the 11 that didn't. It was off by 78 K (16%; +58 K) in 18 lowest reported temperatures of growth, against 47 K for guessing, and by 267 K (50%; +255 K) in 8 of decomposition, or 126 K (24%; +37 K) with graphite, against 86 K. Temperatures outside 50 to 650 °C count as those ends, and without graphite 9 of the 15 precursors didn't decompose below 650 °C. Most of the processes that grew the metal burn the ligands of Ru, Rh or Ir, and none confirms the model's growth from a chloride, or of a silicide or an aluminide. The model also missed our pass mark on published processes for Co, Cu, Ni, Pt, W and four nitrides, with no silicide or aluminide among them. They were listed beforehand, but the model was then changed after runs on closely related cycles, and a few weren't calculated. In rev-vdW-DF2 it grew the metal in 13 of 15 that did (7 if every adsorbate crowds every other, and 4 in RPBE), though two of those were only a Cu precursor's own decomposition. The count stayed at 13 until more of nitrogen's steps were added, which made it 14, but that came after these results had been seen, so the gain is no test. It grew the metal in just 2 of 12 more that had been set aside as poorer tests. It grew a conducting nitride in 2 of 10 that did, and only from 450 °C. Of 28 that gave an oxide, another nitride or nothing, it wrongly grew the conductor in 11 (4 with that crowding), and nothing in 14. With O₂ or O₃ as the only co-reactant, all 12 processes of Co, Cu, Ni and W really gave oxides, but it gave the metal in 7. It was off by a mean 122 K (23% of the absolute temperature; +89 K with its sign) in 11 lowest reported temperatures of growth, most of all on the nitrides, against 79 K for guessing their median. In 11 temperatures of decomposition, many only bounds and none on Cu or Ni, it was off by 264 K (51%; +264 K), or 135 K (26%; +84 K) with graphite, against 66 K. Those figures count as 650 °C the 2 that didn't grow below that, and the 7 that didn't decompose (1 with graphite)."], "members": [{"member": "Ti(C6H6)2", "note": "No temperature can be given in rev-vdW-DF2, r²SCAN+rVV10, optB88-vdW and RPBE. The precursor's carbon has no sink in the model's main runs, so any that stays shuts the face, and limits the growth by assumption. A lack of deposition by the precursor alone, or a window's upper end, is therefore no sign that it's stable. Only bare C atoms and chains become graphite, so any other fragments can jam the face, and delay that by over 100 K."}, {"member": "Ti(CH3)2Cp2", "note": "No temperature can be given in rev-vdW-DF2, r²SCAN+rVV10, optB88-vdW and RPBE. The precursor's carbon has no sink in the model's main runs, so any that stays shuts the face, and limits the growth by assumption. A lack of deposition by the precursor alone, or a window's upper end, is therefore no sign that it's stable. In the other limit, if its carbon can also become graphite with no barrier, which may be too easy, the precursor alone first goes on depositing at 400 °C in rev-vdW-DF2. Only bare C atoms and chains become graphite, so any other fragments can jam the face, and delay that by over 100 K."}, {"member": "Ti(CH3)Cl3", "note": "With shared crowding, 448 K. Any metal from the precursor by itself grows at this compound face's rates, though it would soon cover the face, so such growth may be false. The precursor's carbon has no sink in the model's main runs, so any that stays shuts the face, and limits the growth by assumption. A lack of deposition by the precursor alone, or a window's upper end, is therefore no sign that it's stable. In the other limit, if its carbon can also become graphite with no barrier, which may be too easy, the precursor alone first goes on depositing at 125 °C in rev-vdW-DF2. Only bare C atoms and chains become graphite, so any other fragments can jam the face, and delay that by over 100 K. TiCl3 leaves as fast as its vapour pressure in the model allows at 200 to 225 °C in r²SCAN+rVV10; 225 °C in optB88-vdW. That rate is an upper bound, and the pressure can be several powers of ten off, so any etching, onset or end of growth there is unsure. Near or below the simulated amounts of C*, DFT's layers rebuild the face or react, so their saturation is unsure, and a real face may go on reacting.", "rev-vdW-DF2": 473.0, "r²SCAN+rVV10": 498.0, "RPBE": 423.0}, {"member": "Ti(CH3CH(CH3)O)4", "note": "No temperature can be given in rev-vdW-DF2, r²SCAN+rVV10, optB88-vdW and RPBE. The precursor's carbon has no sink in the model's main runs, so any that stays shuts the face, and limits the growth by assumption. A lack of deposition by the precursor alone, or a window's upper end, is therefore no sign that it's stable. In the other limit, if its carbon can also become graphite with no barrier, which may be too easy, the precursor alone still stops up to 650 °C in rev-vdW-DF2. Other residues, or fragments that don't reach bare C, can still shut the face, so that is no sign of stability either. Near or below the simulated amounts of O*, DFT's layers rebuild the face or react, so their saturation is unsure, and a real face may go on reacting."}, {"member": "Ti(N(CH3)2)2Cl2", "note": "No temperature can be given in RPBE. Any metal from the precursor by itself grows at this compound face's rates, though it would soon cover the face, so such growth may be false. The precursor's carbon has no sink in the model's main runs, so any that stays shuts the face, and limits the growth by assumption. A lack of deposition by the precursor alone, or a window's upper end, is therefore no sign that it's stable. In the other limit, if its carbon can also become graphite with no barrier, which may be too easy, the precursor alone first goes on depositing at 300 °C in rev-vdW-DF2. Only bare C atoms and chains become graphite, so any other fragments can jam the face, and delay that by over 100 K. Near or below the simulated amounts of C* and N*, DFT's layers rebuild the face or react, so their saturation is unsure, and a real face may go on reacting.", "rev-vdW-DF2": 598.0}, {"member": "Ti(N(CH3)2)3Cp", "note": "No temperature can be given in rev-vdW-DF2, r²SCAN+rVV10, optB88-vdW and RPBE. The precursor's carbon has no sink in the model's main runs, so any that stays shuts the face, and limits the growth by assumption. A lack of deposition by the precursor alone, or a window's upper end, is therefore no sign that it's stable. In the other limit, if its carbon can also become graphite with no barrier, which may be too easy, the precursor alone still stops up to 650 °C in rev-vdW-DF2. Other residues, or fragments that don't reach bare C, can still shut the face, so that is no sign of stability either. Near or below the simulated amounts of N*, DFT's layers rebuild the face or react, so their saturation is unsure, and a real face may go on reacting."}, {"member": "Ti(N(CH3)2)4", "note": "No temperature can be given in rev-vdW-DF2, r²SCAN+rVV10, optB88-vdW and RPBE. The precursor's carbon has no sink in the model's main runs, so any that stays shuts the face, and limits the growth by assumption. A lack of deposition by the precursor alone, or a window's upper end, is therefore no sign that it's stable. Only bare C atoms and chains become graphite, so any other fragments can jam the face, and delay that by over 100 K. Near or below the simulated amounts of C* and N*, DFT's layers rebuild the face or react, so their saturation is unsure, and a real face may go on reacting."}, {"member": "TiBr4", "note": "TiBr3 leaves as fast as its vapour pressure in the model allows at 200 °C in r²SCAN+rVV10; 200 to 225 °C in optB88-vdW. That rate is an upper bound, and the pressure can be several powers of ten off, so any etching, onset or end of growth there is unsure."}, {"member": "TiCl4", "note": "TiCl3 leaves as fast as its vapour pressure in the model allows at 175 to 200 °C in rev-vdW-DF2; 200 °C in r²SCAN+rVV10; 225 °C in optB88-vdW. That rate is an upper bound, and the pressure can be several powers of ten off, so any etching, onset or end of growth there is unsure."}, {"member": "TiCpCl3", "note": "No temperature can be given in rev-vdW-DF2, r²SCAN+rVV10, optB88-vdW and RPBE. The precursor's carbon has no sink in the model's main runs, so any that stays shuts the face, and limits the growth by assumption. A lack of deposition by the precursor alone, or a window's upper end, is therefore no sign that it's stable. In the other limit, if its carbon can also become graphite with no barrier, which may be too easy, the precursor alone first goes on depositing at 350 °C in rev-vdW-DF2. Only bare C atoms and chains become graphite, so any other fragments can jam the face, and delay that by over 100 K."}, {"member": "TiF4", "note": "That rate is an upper bound, and the pressure can be several powers of ten off, so any etching, onset or end of growth there is unsure."}, {"member": "TiI4", "note": "TiI3 (which is assumed to be as volatile as TiBr3) leaves as fast as its vapour pressure in the model allows at 200 °C in r²SCAN+rVV10; 200 to 225 °C in optB88-vdW. That rate is an upper bound, and the pressure can be several powers of ten off, so any etching, onset or end of growth there is unsure."}]}, {"quantity": "the lowest temperature at which one dose of the precursor by itself leaves a C atom a nm² in broken ligands, in K", "methods_and_checks": ["Our own mean-field simulations of thermal ALD on one face of the film, every 25 °C from 50 to 650 °C, with rate constants from plane-wave DFT: rev-vdW-DF2's structures and vibrations, and each functional's single points. Doses are 10 Pa of the precursor for 2 s and 100 Pa of each co-reactant for 10 s. optB88-vdW is close kin to rev-vdW-DF2, and RPBE has no dispersion, which can give a molecule a false barrier to landing. The model has only the film's own surface and buries free carbon only where a quantity says so, so it can miss the decomposition that ends a real window. It assumes that by-products never return, so that an uphill cycle can run, that a dose of Si or B limits itself, and that just one layer of a compound film can react in a cycle, and mixes freely. It also assumes that H and a co-reactant's own species don't crowd the precursor's, though in DFT's layers they do. Many windows rest on that, so a note gives rev-vdW-DF2's value with shared crowding where it differs. Each cycle has its own list of steps, whose choice can change a carbon-bearing precursor's growth hundreds of times, and decide whether there is any. A full layer can jam, since a step's products need their whole size in it, which can give a false lack of growth. Growth can be very sensitive to those sizes: making one residue 7% smaller cut one cycle's a hundredfold, and giving fragments that differ only in H their own sizes, in place of one, moved some onsets by over 200 K, in several functionals alike. Growth counts as the film's where it's near its composition, the precursor doesn't go on depositing with its residues, and no one foreign solid stays favoured, with over one atom a nm² of its foreign elements on the face, through all the doses (in unlimited growth, the precursor's) of the last cycle, or of most of the last ones where they swing. One usually is after some dose, so a real film may be impure. Growth doesn't count as self-limited where a longer dose of the precursor, or of a co-reactant with Al or Zn, was found to raise the deposit steeply, to several layers. All four functionals put every checked deposition from a halide, a carbonyl or RuO4 too far uphill, by about half of its enthalpy's mean size, so a lack of growth, or etching, may be false even where they agree. This model missed our pass mark against published processes (70% of each outcome right, and temperatures within 50 K, better than guessing their median and 75% in order). So did an earlier version, whose cases guided its changes. It ran at its own doses, on flat faces, and is fitted to no case, but wasn't built blind to any. Growth counted, self-limited or not, at any temperature that the paper tried, unless one foreign solid stayed favoured. The figures are rev-vdW-DF2's. Its new cases are too few for a pass. Of 6 processes that grew the metal, it grew it in 3, but all of those are just old cases with one more dose. In 6 that grew an oxide or a nitride, it grew no metal, but nothing else either. For 7 precursors, its temperatures of decomposition were a mean 219 K from the published ones (42% of the absolute temperature; +162 K with its sign), or 120 K (23%; +40 K) if their carbon can become graphite, against 85 K for guessing their median. Many of the published ones are only upper bounds, and one is disputed. On the old cases, which are no test of the changes, it grew the metal in 19 of the 24 that did (RPBE in 4, and rev-vdW-DF2 in 2 if every adsorbate crowds every other), and wrongly in 3 of the 11 that didn't. It was off by 78 K (16%; +58 K) in 18 lowest reported temperatures of growth, against 47 K for guessing, and by 267 K (50%; +255 K) in 8 of decomposition, or 126 K (24%; +37 K) with graphite, against 86 K. Temperatures outside 50 to 650 °C count as those ends, and without graphite 9 of the 15 precursors didn't decompose below 650 °C. Most of the processes that grew the metal burn the ligands of Ru, Rh or Ir, and none confirms the model's growth from a chloride, or of a silicide or an aluminide. The model also missed our pass mark on published processes for Co, Cu, Ni, Pt, W and four nitrides, with no silicide or aluminide among them. They were listed beforehand, but the model was then changed after runs on closely related cycles, and a few weren't calculated. In rev-vdW-DF2 it grew the metal in 13 of 15 that did (7 if every adsorbate crowds every other, and 4 in RPBE), though two of those were only a Cu precursor's own decomposition. The count stayed at 13 until more of nitrogen's steps were added, which made it 14, but that came after these results had been seen, so the gain is no test. It grew the metal in just 2 of 12 more that had been set aside as poorer tests. It grew a conducting nitride in 2 of 10 that did, and only from 450 °C. Of 28 that gave an oxide, another nitride or nothing, it wrongly grew the conductor in 11 (4 with that crowding), and nothing in 14. With O₂ or O₃ as the only co-reactant, all 12 processes of Co, Cu, Ni and W really gave oxides, but it gave the metal in 7. It was off by a mean 122 K (23% of the absolute temperature; +89 K with its sign) in 11 lowest reported temperatures of growth, most of all on the nitrides, against 79 K for guessing their median. In 11 temperatures of decomposition, many only bounds and none on Cu or Ni, it was off by 264 K (51%; +264 K), or 135 K (26%; +84 K) with graphite, against 66 K. Those figures count as 650 °C the 2 that didn't grow below that, and the 7 that didn't decompose (1 with graphite)."], "members": [{"member": "Ti(C6H6)2", "note": "Perhaps lower in rev-vdW-DF2, r²SCAN+rVV10 and optB88-vdW. The precursor's carbon has no sink in the model's main runs, so any that stays shuts the face, and limits the growth by assumption. A lack of deposition by the precursor alone, or a window's upper end, is therefore no sign that it's stable. Only bare C atoms and chains become graphite, so any other fragments can jam the face, and delay that by over 100 K.", "rev-vdW-DF2": 323.0, "r²SCAN+rVV10": 323.0, "optB88-vdW": 323.0}, {"member": "Ti(CH3)2Cp2", "note": "Perhaps lower in rev-vdW-DF2 and r²SCAN+rVV10. The precursor's carbon has no sink in the model's main runs, so any that stays shuts the face, and limits the growth by assumption. A lack of deposition by the precursor alone, or a window's upper end, is therefore no sign that it's stable. In the other limit, if its carbon can also become graphite with no barrier, which may be too easy, the precursor alone first goes on depositing at 400 °C in rev-vdW-DF2. Only bare C atoms and chains become graphite, so any other fragments can jam the face, and delay that by over 100 K.", "rev-vdW-DF2": 323.0, "r²SCAN+rVV10": 323.0, "optB88-vdW": 348.0}, {"member": "Ti(CH3)Cl3", "note": "Any metal from the precursor by itself grows at this compound face's rates, though it would soon cover the face, so such growth may be false. The precursor's carbon has no sink in the model's main runs, so any that stays shuts the face, and limits the growth by assumption. A lack of deposition by the precursor alone, or a window's upper end, is therefore no sign that it's stable. In the other limit, if its carbon can also become graphite with no barrier, which may be too easy, the precursor alone first goes on depositing at 125 °C in rev-vdW-DF2. Only bare C atoms and chains become graphite, so any other fragments can jam the face, and delay that by over 100 K. TiCl3 leaves as fast as its vapour pressure in the model allows at 200 to 225 °C in r²SCAN+rVV10; 225 °C in optB88-vdW. That rate is an upper bound, and the pressure can be several powers of ten off, so any etching, onset or end of growth there is unsure. Near or below the simulated amounts of C*, DFT's layers rebuild the face or react, so their saturation is unsure, and a real face may go on reacting.", "rev-vdW-DF2": 398.0, "r²SCAN+rVV10": 398.0, "optB88-vdW": 423.0}, {"member": "Ti(CH3CH(CH3)O)4", "note": "Perhaps lower in rev-vdW-DF2 and optB88-vdW. The precursor's carbon has no sink in the model's main runs, so any that stays shuts the face, and limits the growth by assumption. A lack of deposition by the precursor alone, or a window's upper end, is therefore no sign that it's stable. In the other limit, if its carbon can also become graphite with no barrier, which may be too easy, the precursor alone still stops up to 650 °C in rev-vdW-DF2. Other residues, or fragments that don't reach bare C, can still shut the face, so that is no sign of stability either. Near or below the simulated amounts of O*, DFT's layers rebuild the face or react, so their saturation is unsure, and a real face may go on reacting.", "rev-vdW-DF2": 323.0, "r²SCAN+rVV10": 348.0, "optB88-vdW": 323.0}, {"member": "Ti(N(CH3)2)2Cl2", "note": "Perhaps lower in rev-vdW-DF2, r²SCAN+rVV10 and optB88-vdW. With shared crowding, 398 K. Any metal from the precursor by itself grows at this compound face's rates, though it would soon cover the face, so such growth may be false. The precursor's carbon has no sink in the model's main runs, so any that stays shuts the face, and limits the growth by assumption. A lack of deposition by the precursor alone, or a window's upper end, is therefore no sign that it's stable. In the other limit, if its carbon can also become graphite with no barrier, which may be too easy, the precursor alone first goes on depositing at 300 °C in rev-vdW-DF2. Only bare C atoms and chains become graphite, so any other fragments can jam the face, and delay that by over 100 K. Near or below the simulated amounts of C* and N*, DFT's layers rebuild the face or react, so their saturation is unsure, and a real face may go on reacting.", "rev-vdW-DF2": 323.0, "r²SCAN+rVV10": 323.0, "optB88-vdW": 323.0}, {"member": "Ti(N(CH3)2)3Cp", "note": "The precursor's carbon has no sink in the model's main runs, so any that stays shuts the face, and limits the growth by assumption. A lack of deposition by the precursor alone, or a window's upper end, is therefore no sign that it's stable. In the other limit, if its carbon can also become graphite with no barrier, which may be too easy, the precursor alone still stops up to 650 °C in rev-vdW-DF2. Other residues, or fragments that don't reach bare C, can still shut the face, so that is no sign of stability either. Near or below the simulated amounts of N*, DFT's layers rebuild the face or react, so their saturation is unsure, and a real face may go on reacting.", "rev-vdW-DF2": 398.0, "r²SCAN+rVV10": 423.0, "optB88-vdW": 423.0}, {"member": "Ti(N(CH3)2)4", "note": "The precursor's carbon has no sink in the model's main runs, so any that stays shuts the face, and limits the growth by assumption. A lack of deposition by the precursor alone, or a window's upper end, is therefore no sign that it's stable. Only bare C atoms and chains become graphite, so any other fragments can jam the face, and delay that by over 100 K. Near or below the simulated amounts of C* and N*, DFT's layers rebuild the face or react, so their saturation is unsure, and a real face may go on reacting.", "rev-vdW-DF2": 373.0, "r²SCAN+rVV10": 398.0, "optB88-vdW": 373.0}, {"member": "TiCpCl3", "note": "The precursor's carbon has no sink in the model's main runs, so any that stays shuts the face, and limits the growth by assumption. A lack of deposition by the precursor alone, or a window's upper end, is therefore no sign that it's stable. In the other limit, if its carbon can also become graphite with no barrier, which may be too easy, the precursor alone first goes on depositing at 350 °C in rev-vdW-DF2. Only bare C atoms and chains become graphite, so any other fragments can jam the face, and delay that by over 100 K.", "rev-vdW-DF2": 498.0, "r²SCAN+rVV10": 573.0, "optB88-vdW": 548.0}], "agreement": {"margin": 25.0, "all methods": {"on_each_member's_sign": {"agree": 8, "disagree": 0}, "on_each_pair's_order": {"agree": 18, "disagree": 0, "too_close_to_tell": 10}}, "r²SCAN+rVV10 against rev-vdW-DF2": {"on_each_member's_sign": {"agree": 8, "disagree": 0}, "on_each_pair's_order": {"agree": 19, "disagree": 0, "too_close_to_tell": 9}, "mean_difference": 18.8, "mean_absolute_difference_as_percent_of_the_mean_size": 5.1, "mean_absolute_difference_in_changes_between_members_as_percent_of_their_mean_size": 40.0}, "optB88-vdW against rev-vdW-DF2": {"on_each_member's_sign": {"agree": 8, "disagree": 0}, "on_each_pair's_order": {"agree": 18, "disagree": 0, "too_close_to_tell": 10}, "mean_difference": 15.6, "mean_absolute_difference_as_percent_of_the_mean_size": 4.2, "mean_absolute_difference_in_changes_between_members_as_percent_of_their_mean_size": 30.7}}}, {"quantity": "the lowest temperature at which the precursor by itself goes on depositing if its carbon can also become graphite with no barrier, in K", "methods_and_checks": ["Our own mean-field simulations of thermal ALD on one face of the film, every 25 °C from 50 to 650 °C, with rate constants from plane-wave DFT: rev-vdW-DF2's structures and vibrations, and each functional's single points. Doses are 10 Pa of the precursor for 2 s and 100 Pa of each co-reactant for 10 s. optB88-vdW is close kin to rev-vdW-DF2, and RPBE has no dispersion, which can give a molecule a false barrier to landing. The model has only the film's own surface and buries free carbon only where a quantity says so, so it can miss the decomposition that ends a real window. It assumes that by-products never return, so that an uphill cycle can run, that a dose of Si or B limits itself, and that just one layer of a compound film can react in a cycle, and mixes freely. It also assumes that H and a co-reactant's own species don't crowd the precursor's, though in DFT's layers they do. Many windows rest on that, so a note gives rev-vdW-DF2's value with shared crowding where it differs. Each cycle has its own list of steps, whose choice can change a carbon-bearing precursor's growth hundreds of times, and decide whether there is any. A full layer can jam, since a step's products need their whole size in it, which can give a false lack of growth. Growth can be very sensitive to those sizes: making one residue 7% smaller cut one cycle's a hundredfold, and giving fragments that differ only in H their own sizes, in place of one, moved some onsets by over 200 K, in several functionals alike. Growth counts as the film's where it's near its composition, the precursor doesn't go on depositing with its residues, and no one foreign solid stays favoured, with over one atom a nm² of its foreign elements on the face, through all the doses (in unlimited growth, the precursor's) of the last cycle, or of most of the last ones where they swing. One usually is after some dose, so a real film may be impure. Growth doesn't count as self-limited where a longer dose of the precursor, or of a co-reactant with Al or Zn, was found to raise the deposit steeply, to several layers. All four functionals put every checked deposition from a halide, a carbonyl or RuO4 too far uphill, by about half of its enthalpy's mean size, so a lack of growth, or etching, may be false even where they agree. This model missed our pass mark against published processes (70% of each outcome right, and temperatures within 50 K, better than guessing their median and 75% in order). So did an earlier version, whose cases guided its changes. It ran at its own doses, on flat faces, and is fitted to no case, but wasn't built blind to any. Growth counted, self-limited or not, at any temperature that the paper tried, unless one foreign solid stayed favoured. The figures are rev-vdW-DF2's. Its new cases are too few for a pass. Of 6 processes that grew the metal, it grew it in 3, but all of those are just old cases with one more dose. In 6 that grew an oxide or a nitride, it grew no metal, but nothing else either. For 7 precursors, its temperatures of decomposition were a mean 219 K from the published ones (42% of the absolute temperature; +162 K with its sign), or 120 K (23%; +40 K) if their carbon can become graphite, against 85 K for guessing their median. Many of the published ones are only upper bounds, and one is disputed. On the old cases, which are no test of the changes, it grew the metal in 19 of the 24 that did (RPBE in 4, and rev-vdW-DF2 in 2 if every adsorbate crowds every other), and wrongly in 3 of the 11 that didn't. It was off by 78 K (16%; +58 K) in 18 lowest reported temperatures of growth, against 47 K for guessing, and by 267 K (50%; +255 K) in 8 of decomposition, or 126 K (24%; +37 K) with graphite, against 86 K. Temperatures outside 50 to 650 °C count as those ends, and without graphite 9 of the 15 precursors didn't decompose below 650 °C. Most of the processes that grew the metal burn the ligands of Ru, Rh or Ir, and none confirms the model's growth from a chloride, or of a silicide or an aluminide. The model also missed our pass mark on published processes for Co, Cu, Ni, Pt, W and four nitrides, with no silicide or aluminide among them. They were listed beforehand, but the model was then changed after runs on closely related cycles, and a few weren't calculated. In rev-vdW-DF2 it grew the metal in 13 of 15 that did (7 if every adsorbate crowds every other, and 4 in RPBE), though two of those were only a Cu precursor's own decomposition. The count stayed at 13 until more of nitrogen's steps were added, which made it 14, but that came after these results had been seen, so the gain is no test. It grew the metal in just 2 of 12 more that had been set aside as poorer tests. It grew a conducting nitride in 2 of 10 that did, and only from 450 °C. Of 28 that gave an oxide, another nitride or nothing, it wrongly grew the conductor in 11 (4 with that crowding), and nothing in 14. With O₂ or O₃ as the only co-reactant, all 12 processes of Co, Cu, Ni and W really gave oxides, but it gave the metal in 7. It was off by a mean 122 K (23% of the absolute temperature; +89 K with its sign) in 11 lowest reported temperatures of growth, most of all on the nitrides, against 79 K for guessing their median. In 11 temperatures of decomposition, many only bounds and none on Cu or Ni, it was off by 264 K (51%; +264 K), or 135 K (26%; +84 K) with graphite, against 66 K. Those figures count as 650 °C the 2 that didn't grow below that, and the 7 that didn't decompose (1 with graphite)."], "members": [{"member": "Ti(C6H6)2", "note": "No temperature can be given in RPBE. The precursor's carbon has no sink in the model's main runs, so any that stays shuts the face, and limits the growth by assumption. A lack of deposition by the precursor alone, or a window's upper end, is therefore no sign that it's stable. Only bare C atoms and chains become graphite, so any other fragments can jam the face, and delay that by over 100 K."}, {"member": "Ti(CH3)2Cp2", "note": "No temperature can be given in RPBE. The precursor's carbon has no sink in the model's main runs, so any that stays shuts the face, and limits the growth by assumption. A lack of deposition by the precursor alone, or a window's upper end, is therefore no sign that it's stable. In the other limit, if its carbon can also become graphite with no barrier, which may be too easy, the precursor alone first goes on depositing at 400 °C in rev-vdW-DF2. Only bare C atoms and chains become graphite, so any other fragments can jam the face, and delay that by over 100 K.", "rev-vdW-DF2": 673.0}, {"member": "Ti(CH3)Cl3", "note": "Any metal from the precursor by itself grows at this compound face's rates, though it would soon cover the face, so such growth may be false. The precursor's carbon has no sink in the model's main runs, so any that stays shuts the face, and limits the growth by assumption. A lack of deposition by the precursor alone, or a window's upper end, is therefore no sign that it's stable. In the other limit, if its carbon can also become graphite with no barrier, which may be too easy, the precursor alone first goes on depositing at 125 °C in rev-vdW-DF2. Only bare C atoms and chains become graphite, so any other fragments can jam the face, and delay that by over 100 K. TiCl3 leaves as fast as its vapour pressure in the model allows at 200 to 225 °C in r²SCAN+rVV10; 225 °C in optB88-vdW. That rate is an upper bound, and the pressure can be several powers of ten off, so any etching, onset or end of growth there is unsure. Near or below the simulated amounts of C*, DFT's layers rebuild the face or react, so their saturation is unsure, and a real face may go on reacting.", "rev-vdW-DF2": 398.0, "optB88-vdW": 398.0, "RPBE": 423.0}, {"member": "Ti(CH3CH(CH3)O)4", "note": "No temperature can be given in rev-vdW-DF2, r²SCAN+rVV10, optB88-vdW and RPBE. The precursor's carbon has no sink in the model's main runs, so any that stays shuts the face, and limits the growth by assumption. A lack of deposition by the precursor alone, or a window's upper end, is therefore no sign that it's stable. In the other limit, if its carbon can also become graphite with no barrier, which may be too easy, the precursor alone still stops up to 650 °C in rev-vdW-DF2. Other residues, or fragments that don't reach bare C, can still shut the face, so that is no sign of stability either. Near or below the simulated amounts of O*, DFT's layers rebuild the face or react, so their saturation is unsure, and a real face may go on reacting."}, {"member": "Ti(N(CH3)2)2Cl2", "note": "No temperature can be given in RPBE. Any metal from the precursor by itself grows at this compound face's rates, though it would soon cover the face, so such growth may be false. The precursor's carbon has no sink in the model's main runs, so any that stays shuts the face, and limits the growth by assumption. A lack of deposition by the precursor alone, or a window's upper end, is therefore no sign that it's stable. In the other limit, if its carbon can also become graphite with no barrier, which may be too easy, the precursor alone first goes on depositing at 300 °C in rev-vdW-DF2. Only bare C atoms and chains become graphite, so any other fragments can jam the face, and delay that by over 100 K. Near or below the simulated amounts of C* and N*, DFT's layers rebuild the face or react, so their saturation is unsure, and a real face may go on reacting.", "rev-vdW-DF2": 573.0, "optB88-vdW": 573.0}, {"member": "Ti(N(CH3)2)3Cp", "note": "No temperature can be given in rev-vdW-DF2, r²SCAN+rVV10, optB88-vdW and RPBE. The precursor's carbon has no sink in the model's main runs, so any that stays shuts the face, and limits the growth by assumption. A lack of deposition by the precursor alone, or a window's upper end, is therefore no sign that it's stable. In the other limit, if its carbon can also become graphite with no barrier, which may be too easy, the precursor alone still stops up to 650 °C in rev-vdW-DF2. Other residues, or fragments that don't reach bare C, can still shut the face, so that is no sign of stability either. Near or below the simulated amounts of N*, DFT's layers rebuild the face or react, so their saturation is unsure, and a real face may go on reacting."}, {"member": "Ti(N(CH3)2)4", "note": "No temperature can be given in r²SCAN+rVV10 and RPBE. With shared crowding, none. The precursor's carbon has no sink in the model's main runs, so any that stays shuts the face, and limits the growth by assumption. A lack of deposition by the precursor alone, or a window's upper end, is therefore no sign that it's stable. Only bare C atoms and chains become graphite, so any other fragments can jam the face, and delay that by over 100 K. Near or below the simulated amounts of C* and N*, DFT's layers rebuild the face or react, so their saturation is unsure, and a real face may go on reacting."}, {"member": "TiCpCl3", "note": "No temperature can be given in RPBE. The precursor's carbon has no sink in the model's main runs, so any that stays shuts the face, and limits the growth by assumption. A lack of deposition by the precursor alone, or a window's upper end, is therefore no sign that it's stable. In the other limit, if its carbon can also become graphite with no barrier, which may be too easy, the precursor alone first goes on depositing at 350 °C in rev-vdW-DF2. Only bare C atoms and chains become graphite, so any other fragments can jam the face, and delay that by over 100 K."}]}, {"quantity": "the width of the film's window of self-limited growth up to 400 °C, in K (25 for each temperature in it)", "methods_and_checks": ["Our own mean-field simulations of thermal ALD on one face of the film, every 25 °C from 50 to 650 °C, with rate constants from plane-wave DFT: rev-vdW-DF2's structures and vibrations, and each functional's single points. Doses are 10 Pa of the precursor for 2 s and 100 Pa of each co-reactant for 10 s. optB88-vdW is close kin to rev-vdW-DF2, and RPBE has no dispersion, which can give a molecule a false barrier to landing. The model has only the film's own surface and buries free carbon only where a quantity says so, so it can miss the decomposition that ends a real window. It assumes that by-products never return, so that an uphill cycle can run, that a dose of Si or B limits itself, and that just one layer of a compound film can react in a cycle, and mixes freely. It also assumes that H and a co-reactant's own species don't crowd the precursor's, though in DFT's layers they do. Many windows rest on that, so a note gives rev-vdW-DF2's value with shared crowding where it differs. Each cycle has its own list of steps, whose choice can change a carbon-bearing precursor's growth hundreds of times, and decide whether there is any. A full layer can jam, since a step's products need their whole size in it, which can give a false lack of growth. Growth can be very sensitive to those sizes: making one residue 7% smaller cut one cycle's a hundredfold, and giving fragments that differ only in H their own sizes, in place of one, moved some onsets by over 200 K, in several functionals alike. Growth counts as the film's where it's near its composition, the precursor doesn't go on depositing with its residues, and no one foreign solid stays favoured, with over one atom a nm² of its foreign elements on the face, through all the doses (in unlimited growth, the precursor's) of the last cycle, or of most of the last ones where they swing. One usually is after some dose, so a real film may be impure. Growth doesn't count as self-limited where a longer dose of the precursor, or of a co-reactant with Al or Zn, was found to raise the deposit steeply, to several layers. All four functionals put every checked deposition from a halide, a carbonyl or RuO4 too far uphill, by about half of its enthalpy's mean size, so a lack of growth, or etching, may be false even where they agree. This model missed our pass mark against published processes (70% of each outcome right, and temperatures within 50 K, better than guessing their median and 75% in order). So did an earlier version, whose cases guided its changes. It ran at its own doses, on flat faces, and is fitted to no case, but wasn't built blind to any. Growth counted, self-limited or not, at any temperature that the paper tried, unless one foreign solid stayed favoured. The figures are rev-vdW-DF2's. Its new cases are too few for a pass. Of 6 processes that grew the metal, it grew it in 3, but all of those are just old cases with one more dose. In 6 that grew an oxide or a nitride, it grew no metal, but nothing else either. For 7 precursors, its temperatures of decomposition were a mean 219 K from the published ones (42% of the absolute temperature; +162 K with its sign), or 120 K (23%; +40 K) if their carbon can become graphite, against 85 K for guessing their median. Many of the published ones are only upper bounds, and one is disputed. On the old cases, which are no test of the changes, it grew the metal in 19 of the 24 that did (RPBE in 4, and rev-vdW-DF2 in 2 if every adsorbate crowds every other), and wrongly in 3 of the 11 that didn't. It was off by 78 K (16%; +58 K) in 18 lowest reported temperatures of growth, against 47 K for guessing, and by 267 K (50%; +255 K) in 8 of decomposition, or 126 K (24%; +37 K) with graphite, against 86 K. Temperatures outside 50 to 650 °C count as those ends, and without graphite 9 of the 15 precursors didn't decompose below 650 °C. Most of the processes that grew the metal burn the ligands of Ru, Rh or Ir, and none confirms the model's growth from a chloride, or of a silicide or an aluminide. The model also missed our pass mark on published processes for Co, Cu, Ni, Pt, W and four nitrides, with no silicide or aluminide among them. They were listed beforehand, but the model was then changed after runs on closely related cycles, and a few weren't calculated. In rev-vdW-DF2 it grew the metal in 13 of 15 that did (7 if every adsorbate crowds every other, and 4 in RPBE), though two of those were only a Cu precursor's own decomposition. The count stayed at 13 until more of nitrogen's steps were added, which made it 14, but that came after these results had been seen, so the gain is no test. It grew the metal in just 2 of 12 more that had been set aside as poorer tests. It grew a conducting nitride in 2 of 10 that did, and only from 450 °C. Of 28 that gave an oxide, another nitride or nothing, it wrongly grew the conductor in 11 (4 with that crowding), and nothing in 14. With O₂ or O₃ as the only co-reactant, all 12 processes of Co, Cu, Ni and W really gave oxides, but it gave the metal in 7. It was off by a mean 122 K (23% of the absolute temperature; +89 K with its sign) in 11 lowest reported temperatures of growth, most of all on the nitrides, against 79 K for guessing their median. In 11 temperatures of decomposition, many only bounds and none on Cu or Ni, it was off by 264 K (51%; +264 K), or 135 K (26%; +84 K) with graphite, against 66 K. Those figures count as 650 °C the 2 that didn't grow below that, and the 7 that didn't decompose (1 with graphite)."], "members": [{"member": "Ti(C6H6)2", "note": "The precursor's carbon has no sink in the model's main runs, so any that stays shuts the face, and limits the growth by assumption. A lack of deposition by the precursor alone, or a window's upper end, is therefore no sign that it's stable. Only bare C atoms and chains become graphite, so any other fragments can jam the face, and delay that by over 100 K.", "rev-vdW-DF2": 0.0, "r²SCAN+rVV10": 0.0, "optB88-vdW": 0.0, "RPBE": 0.0}, {"member": "Ti(CH3)2Cp2", "note": "The precursor's carbon has no sink in the model's main runs, so any that stays shuts the face, and limits the growth by assumption. A lack of deposition by the precursor alone, or a window's upper end, is therefore no sign that it's stable. In the other limit, if its carbon can also become graphite with no barrier, which may be too easy, the precursor alone first goes on depositing at 400 °C in rev-vdW-DF2. Only bare C atoms and chains become graphite, so any other fragments can jam the face, and delay that by over 100 K.", "rev-vdW-DF2": 0.0, "r²SCAN+rVV10": 0.0, "optB88-vdW": 0.0, "RPBE": 0.0}, {"member": "Ti(CH3)Cl3", "note": "Any metal from the precursor by itself grows at this compound face's rates, though it would soon cover the face, so such growth may be false. The precursor's carbon has no sink in the model's main runs, so any that stays shuts the face, and limits the growth by assumption. A lack of deposition by the precursor alone, or a window's upper end, is therefore no sign that it's stable. In the other limit, if its carbon can also become graphite with no barrier, which may be too easy, the precursor alone first goes on depositing at 125 °C in rev-vdW-DF2. Only bare C atoms and chains become graphite, so any other fragments can jam the face, and delay that by over 100 K. TiCl3 leaves as fast as its vapour pressure in the model allows at 200 to 225 °C in r²SCAN+rVV10; 225 °C in optB88-vdW. That rate is an upper bound, and the pressure can be several powers of ten off, so any etching, onset or end of growth there is unsure. In rev-vdW-DF2 at 175 to 300 °C a dose converts or removes nearly all of the main solid in the one layer within reach, so with a deeper reach it might go on. Near or below the simulated amounts of C* and N*, DFT's layers rebuild the face or react, so their saturation is unsure, and a real face may go on reacting.", "rev-vdW-DF2": 0.0, "r²SCAN+rVV10": 0.0, "optB88-vdW": 0.0, "RPBE": 0.0}, {"member": "Ti(CH3CH(CH3)O)4", "note": "The precursor's carbon has no sink in the model's main runs, so any that stays shuts the face, and limits the growth by assumption. A lack of deposition by the precursor alone, or a window's upper end, is therefore no sign that it's stable. In the other limit, if its carbon can also become graphite with no barrier, which may be too easy, the precursor alone still stops up to 650 °C in rev-vdW-DF2. Other residues, or fragments that don't reach bare C, can still shut the face, so that is no sign of stability either. Near or below the simulated amounts of O*, DFT's layers rebuild the face or react, so their saturation is unsure, and a real face may go on reacting.", "rev-vdW-DF2": 0.0, "r²SCAN+rVV10": 0.0, "optB88-vdW": 0.0, "RPBE": 0.0}, {"member": "Ti(N(CH3)2)2Cl2", "note": "Any metal from the precursor by itself grows at this compound face's rates, though it would soon cover the face, so such growth may be false. The precursor's carbon has no sink in the model's main runs, so any that stays shuts the face, and limits the growth by assumption. A lack of deposition by the precursor alone, or a window's upper end, is therefore no sign that it's stable. In the other limit, if its carbon can also become graphite with no barrier, which may be too easy, the precursor alone first goes on depositing at 300 °C in rev-vdW-DF2. Only bare C atoms and chains become graphite, so any other fragments can jam the face, and delay that by over 100 K. No calculated solid limits how fast AlH3 and AlH2Cl can leave, so that volatility is assumed. At 350 to 400 °C in rev-vdW-DF2; 400 °C in r²SCAN+rVV10 the cycles don't settle, but swing, and their mean is given. Such swings need the model's uniform layer, and may not be real. In rev-vdW-DF2 at 350 to 400 °C a dose converts or removes nearly all of the main solid in the one layer within reach, so with a deeper reach it might go on. Near or below the simulated amounts of C* and N*, DFT's layers rebuild the face or react, so their saturation is unsure, and a real face may go on reacting.", "rev-vdW-DF2": 0.0, "r²SCAN+rVV10": 0.0, "optB88-vdW": 0.0, "RPBE": 0.0}, {"member": "Ti(N(CH3)2)3Cp", "note": "The precursor's carbon has no sink in the model's main runs, so any that stays shuts the face, and limits the growth by assumption. A lack of deposition by the precursor alone, or a window's upper end, is therefore no sign that it's stable. In the other limit, if its carbon can also become graphite with no barrier, which may be too easy, the precursor alone still stops up to 650 °C in rev-vdW-DF2. Other residues, or fragments that don't reach bare C, can still shut the face, so that is no sign of stability either. Near or below the simulated amounts of N*, DFT's layers rebuild the face or react, so their saturation is unsure, and a real face may go on reacting.", "rev-vdW-DF2": 0.0, "r²SCAN+rVV10": 0.0, "optB88-vdW": 0.0, "RPBE": 0.0}, {"member": "Ti(N(CH3)2)4", "note": "The precursor's carbon has no sink in the model's main runs, so any that stays shuts the face, and limits the growth by assumption. A lack of deposition by the precursor alone, or a window's upper end, is therefore no sign that it's stable. Only bare C atoms and chains become graphite, so any other fragments can jam the face, and delay that by over 100 K. At 400 °C in rev-vdW-DF2 the cycles don't settle, but swing, and their mean is given. Such swings need the model's uniform layer, and may not be real. Near or below the simulated amounts of C* and N*, DFT's layers rebuild the face or react, so their saturation is unsure, and a real face may go on reacting.", "rev-vdW-DF2": 0.0, "r²SCAN+rVV10": 0.0, "optB88-vdW": 0.0, "RPBE": 0.0}, {"member": "TiBr4", "note": "No calculated solid limits how fast AlH2Br, AlH3 and AlHBr2 can leave, so that volatility is assumed. TiBr3 leaves as fast as its vapour pressure in the model allows at 175 to 200 °C in rev-vdW-DF2; 200 to 275 °C in r²SCAN+rVV10; 200 to 275 °C in optB88-vdW. That rate is an upper bound, and the pressure can be several powers of ten off, so any etching, onset or end of growth there is unsure. Near or below the simulated amounts of N*, DFT's layers rebuild the face or react, so their saturation is unsure, and a real face may go on reacting.", "rev-vdW-DF2": 0.0, "r²SCAN+rVV10": 0.0, "optB88-vdW": 0.0, "RPBE": 0.0}, {"member": "TiCl4", "note": "No calculated solid limits how fast AlH2Cl, AlHCl2 and AlH3 can leave, so that volatility is assumed. TiCl3 leaves as fast as its vapour pressure in the model allows at 175 to 225 °C in rev-vdW-DF2; 200 to 275 °C in r²SCAN+rVV10; 225 to 300 °C in optB88-vdW. That rate is an upper bound, and the pressure can be several powers of ten off, so any etching, onset or end of growth there is unsure. Near or below the simulated amounts of N*, DFT's layers rebuild the face or react, so their saturation is unsure, and a real face may go on reacting.", "rev-vdW-DF2": 0.0, "r²SCAN+rVV10": 0.0, "optB88-vdW": 0.0, "RPBE": 0.0}, {"member": "TiCpCl3", "note": "The precursor's carbon has no sink in the model's main runs, so any that stays shuts the face, and limits the growth by assumption. A lack of deposition by the precursor alone, or a window's upper end, is therefore no sign that it's stable. In the other limit, if its carbon can also become graphite with no barrier, which may be too easy, the precursor alone first goes on depositing at 350 °C in rev-vdW-DF2. Only bare C atoms and chains become graphite, so any other fragments can jam the face, and delay that by over 100 K.", "rev-vdW-DF2": 0.0, "r²SCAN+rVV10": 0.0, "optB88-vdW": 0.0, "RPBE": 0.0}, {"member": "TiF4", "note": "No calculated solid limits how fast AlH2F, AlH3 and AlHF2 can leave, so that volatility is assumed. That rate is an upper bound, and the pressure can be several powers of ten off, so any etching, onset or end of growth there is unsure. Near or below the simulated amounts of N*, DFT's layers rebuild the face or react, so their saturation is unsure, and a real face may go on reacting.", "rev-vdW-DF2": 0.0, "r²SCAN+rVV10": 0.0, "optB88-vdW": 0.0, "RPBE": 0.0}, {"member": "TiI4", "note": "No calculated solid limits how fast AlH2I, AlHI2 and AlH3 can leave, so that volatility is assumed. TiI3 (which is assumed to be as volatile as TiBr3) leaves as fast as its vapour pressure in the model allows at 200 to 275 °C in r²SCAN+rVV10; 200 to 225 °C in optB88-vdW. That rate is an upper bound, and the pressure can be several powers of ten off, so any etching, onset or end of growth there is unsure. In rev-vdW-DF2 at 200 to 400 °C a dose converts or removes nearly all of the main solid in the one layer within reach, so with a deeper reach it might go on. Near or below the simulated amounts of N*, DFT's layers rebuild the face or react, so their saturation is unsure, and a real face may go on reacting.", "rev-vdW-DF2": 0.0, "r²SCAN+rVV10": 0.0, "optB88-vdW": 0.0, "RPBE": 0.0}], "agreement": {"margin": 25.0, "all methods but RPBE": {"on_each_member's_sign": {"agree": 0, "disagree": 0, "too_close_to_tell": 12}, "on_each_pair's_order": {"agree": 0, "disagree": 0, "too_close_to_tell": 66}}, "all methods": {"on_each_member's_sign": {"agree": 0, "disagree": 0, "too_close_to_tell": 12}, "on_each_pair's_order": {"agree": 0, "disagree": 0, "too_close_to_tell": 66}}, "r²SCAN+rVV10 against rev-vdW-DF2": {"on_each_member's_sign": {"agree": 0, "disagree": 0, "too_close_to_tell": 12}, "on_each_pair's_order": {"agree": 0, "disagree": 0, "too_close_to_tell": 66}, "mean_difference": 0.0, "mean_absolute_difference_as_percent_of_the_mean_size": null, "mean_absolute_difference_in_changes_between_members_as_percent_of_their_mean_size": null}, "optB88-vdW against rev-vdW-DF2": {"on_each_member's_sign": {"agree": 0, "disagree": 0, "too_close_to_tell": 12}, "on_each_pair's_order": {"agree": 0, "disagree": 0, "too_close_to_tell": 66}, "mean_difference": 0.0, "mean_absolute_difference_as_percent_of_the_mean_size": null, "mean_absolute_difference_in_changes_between_members_as_percent_of_their_mean_size": null}, "RPBE against rev-vdW-DF2": {"on_each_member's_sign": {"agree": 0, "disagree": 0, "too_close_to_tell": 12}, "on_each_pair's_order": {"agree": 0, "disagree": 0, "too_close_to_tell": 66}, "mean_difference": 0.0, "mean_absolute_difference_as_percent_of_the_mean_size": null, "mean_absolute_difference_in_changes_between_members_as_percent_of_their_mean_size": null}}}]}